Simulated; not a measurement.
{"material": "F-43m NbRuSb(110) on Fm-3m ZrO₂(110)", "family": "junctions of semiconductors and insulators", "design": {"substrate": "ZrO2 Fm-3m", "film": "NbRuSb", "fit": 1}, "method": "One abrupt interface between two stoichiometric slabs in vacuum, at 0 K, with the film strained to the substrate. Indices are on the axes of each space group's standard setting. Each crystal was relaxed beforehand in r²SCAN+rVV10 in VASP. The learned potential PET-MAD ranked its faces and endings, and with D3 chose the arrangement, and but for magnetic metals and some other magnets set the film's thinning and inner displacements and each slab's far face, which DFT holds as they are. r²SCAN+rVV10 in our DFT code (PAW, 480 eV, dipole correction) relaxed up to 6 Å on each side of the interface, and the same atoms of each slab alone, for up to three pairs of endings. The values are those of the pair with the highest work of separation less the cost of its two cuts, which is the potential's less what the bare slabs gain in DFT. Band edges are those of the unstrained bulk crystals in HSE06, plus any spin–orbit shift from r²SCAN in VASP, lined up by the atoms' potentials in each slab's middle, and followed to the interface along any field there.", "check_against_measurements": {"summary": "The valence offsets were compared with published measurements on 103 pairs, whatever face was measured, and the conduction offsets on 40, many of them derived from measured gaps. They were 0.91 and 0.93 eV off (root mean square). Half of the valence offsets were within 0.38 eV, but 19 missed by over 1 eV, and the worst by 3.9 eV. Sorted afterwards, those with a face that is said to be made neutral by a partly filled plane, or with a warning of a field, did no better than predicting no change, and those with a gap of over 6 eV were about 1.2 eV off. The work and the dipole are unchecked. About a fifth of the library was added after this comparison: most of its magnets, ordered alloys and semimetals, every crystal of over 24 atoms, and those with Pr, Nd or a noble gas.", "properties": {"valence offset": {"bar": "missed, with a mean error in a change of 0.92 eV, against a bar of 0.35 and 1.76 for predicting no change", "least_change_taken_as_resolved": "0.95 eV"}, "conduction offset": {"bar": "missed, with a mean error in a change of 0.70 eV, against a bar of 0.35 and 1.42 for predicting no change", "least_change_taken_as_resolved": "0.95 eV"}}}, "known_limit": "Our DFT code often warns that a k-mesh, which is shifted off Γ, lacks the crystal's symmetry. For 107 bulk crystals with that warning, the HSE06 gaps were within 0.1 eV of VASP's. Its effect on the slabs is untested.", "warnings": ["Nothing tests how far the two crystals would react in time, or whether this interface could be grown. Other faces, endings or oxygen contents can give very different values."], "caution": "Some of these results are doubtful; see the notes after them.", "substrate": {"formula": "ZrO2", "space_group": "Fm-3m", "lattice_lengths_A": [5.081, 5.081, 5.081], "face": "(110)", "cells_in_the_ending": 1, "outer_planes_before_relaxing": "ZrO₂, ZrO₂ at 1.8 Å", "on_the_relaxed_bare_face": "each element's outermost atom lies at a depth of 0.0 Å for O and 0.3 Å for Zr", "hse06_gap_eV": 5.0, "r2scan_rvv10_gap_without_spin_orbit_coupling_eV": 3.89, "spin_orbit_coupling_included": true, "bare_ionisation_energy_eV": 6.54, "bare_electron_affinity_eV": 1.54}, "film": {"formula": "NbRuSb", "space_group": "F-43m", "lattice_lengths_A": [6.15, 6.15, 6.15], "face": "(110)", "cells_in_the_ending": 1, "outer_planes_before_relaxing": "NbRuSb, NbRuSb at 2.2 Å", "on_the_relaxed_bare_face": "each element's outermost atom lies at a depth of 0.0 Å for Sb, 0.3 Å for Nb and 0.3 Å for Ru", "note": "The lattice lengths are the unstrained crystal's, and the bare levels the strained film's.", "hse06_gap_eV": 0.99, "r2scan_rvv10_gap_without_spin_orbit_coupling_eV": 0.56, "spin_orbit_coupling_included": true, "bare_ionisation_energy_eV": 4.69, "bare_electron_affinity_eV": 3.7}, "fit": "2 cells of NbRuSb(110) on 3 of ZrO₂(110), with [001] along [1-1-2], in 54.8 Å² and 165 atoms; the film is strained by +1.2% and +1.2% in the plane and −1.1% along its normal", "values": {"valence_offset_eV": 3.3, "conduction_offset_eV": -0.7, "work_of_separation_J_per_m2": 1.96, "shortest_distance_across_A": 1.92, "interface_dipole_eV": 1.45, "alignment": "straddling (type I), with the lower conduction edge in NbRuSb and the higher valence edge in NbRuSb"}, "standard_errors": {}, "definitions": {"valence_offset_eV": "The film's valence edge less the substrate's.", "conduction_offset_eV": "The film's conduction edge less the substrate's.", "work_of_separation_J_per_m2": "The energy to part the interface into two relaxed slabs, with the film still strained.", "shortest_distance_across_A": "The shortest distance between an atom of the substrate and one of the film.", "interface_dipole_eV": "How far joining raises the film's levels against the substrate's, from where a common vacuum level puts them."}, "search": ["the learned potential PET-MAD, with D3's dispersion, relaxed 32 placings, and has a work of separation of 2.17 J/m² for this one", "ZrO₂ ends, before relaxing and in one cell of its face, in ZrO₂, ZrO₂ at 1.8 Å", "NbRuSb ends, before relaxing and in one cell of its face, in NbRuSb, NbRuSb at 2.2 Å"], "other_endings": [], "bonding": "shortest distance across 1.92 Å (Nb–O, the film's atom first); contacts within 1.17 times their covalent radii and 0.7 Å of both atoms' shortest: Nb–O 3.7 per nm² at 1.92–2.02 Å, Ru–O 3.7 per nm² at 2.36–2.44 Å, Ru–Zr 3.7 per nm² at 2.91–2.99 Å, Sb–Zr 3.7 per nm² at 2.94–2.97 Å", "structure": {"cell_A": [[3.593, 5.081, 0.0], [-7.185, 5.081, 0.0], [0.0, 0.0, 56.0]], "symbols": "Zr O O Zr O O Zr O O Zr O O Zr O O Zr O O Zr O O Zr O O Zr O O Zr O O Zr O O Zr O O Zr O O Zr O O Zr O O Zr O O Zr O O Zr O O Zr O O Zr O O Zr O O Zr O O Zr O O Zr O O Zr O O Zr O O Zr O O Zr O O Zr O O Zr O O Zr O O Zr O O Zr O O Nb Ru Sb Nb Ru Sb Nb Ru Sb Nb Ru Sb Nb Ru Sb Nb Ru Sb Nb Ru Sb Nb Ru Sb Nb Ru Sb Nb Ru Sb Nb Ru Sb Nb Ru Sb Nb Ru Sb Nb Ru Sb Nb Ru Sb Nb Ru Sb Nb Ru Sb Nb Ru Sb Nb Ru Sb Nb Ru Sb Nb Ru Sb Nb Ru Sb", "substrate_atoms": 99, "positions_from_the_learned_potential_A": [[-3.59, 5.08, 7.25], [-1.8, 6.31, 6.99], [-5.39, 3.86, 6.99], [-1.79, 7.62, 8.64], [-3.59, 8.88, 8.83], [-3.59, 6.35, 8.83], [-3.59, 5.08, 10.69], [-1.8, 6.35, 10.62], [-5.39, 3.82, 10.62], [-1.8, 7.62, 12.41], [-3.59, 8.89, 12.41], [-3.59, 6.35, 12.41], [-3.59, 5.08, 14.21], [-1.8, 6.35, 14.21], [-5.39, 3.81, 14.21], [-1.8, 7.62, 16.0], [-3.59, 8.89, 16.0], [-3.59, 6.35, 16.0], [-3.59, 5.08, 17.8], [-1.8, 6.35, 17.8], [-5.39, 3.81, 17.8], [-1.8, 7.62, 19.59], [-3.59, 8.89, 19.59], [-3.59, 6.35, 19.59], [-3.52, 5.1, 21.34], [-1.77, 6.32, 21.37], [-1.87, 8.86, 21.4], [-1.87, 7.75, 23.13], [-3.71, 8.99, 23.2], [-3.39, 6.4, 23.29], [-3.68, 5.0, 24.88], [-1.88, 6.13, 25.65], [-1.9, 8.83, 25.06], [-3.59, 10.16, 7.25], [-5.39, 6.31, 6.99], [1.8, 3.86, 6.99], [-5.39, 7.62, 8.64], [0.0, 3.8, 8.83], [0.0, 1.27, 8.83], [3.59, 5.08, 10.69], [-5.39, 6.35, 10.62], [1.8, 3.82, 10.62], [1.8, 2.54, 12.41], [0.0, 3.81, 12.41], [-0.0, 1.27, 12.41], [0.0, 0.0, 14.21], [-5.39, 6.35, 14.21], [1.8, 3.81, 14.21], [1.8, 2.54, 16.0], [0.0, 3.81, 16.0], [-0.0, 1.27, 16.0], [0.0, 0.0, 17.8], [-5.39, 6.35, 17.8], [1.8, 3.81, 17.8], [1.8, 2.54, 19.59], [0.0, 3.81, 19.59], [-0.0, 1.27, 19.59], [3.52, 5.08, 21.31], [-5.33, 6.3, 21.5], [1.84, 3.75, 21.29], [-5.37, 7.57, 23.18], [0.41, 4.01, 23.22], [-0.09, 1.44, 23.16], [0.03, 0.1, 24.85], [-5.35, 6.25, 24.79], [1.84, 3.78, 25.43], [0.0, 5.08, 7.25], [1.8, 6.31, 6.99], [-1.8, 3.86, 6.99], [-1.79, 2.54, 8.64], [-3.59, 3.8, 8.83], [0.0, 6.35, 8.83], [-0.0, 5.08, 10.69], [-1.8, 1.27, 10.62], [-1.8, 3.82, 10.62], [-1.8, 2.54, 12.41], [-3.59, 3.81, 12.41], [-0.0, 6.35, 12.41], [-0.0, 5.08, 14.21], [-1.8, 1.27, 14.21], [-1.8, 3.81, 14.21], [-1.8, 2.54, 16.0], [-3.59, 3.81, 16.0], [-0.0, 6.35, 16.0], [-0.0, 5.08, 17.8], [1.8, 6.35, 17.8], [-1.8, 3.81, 17.8], [-1.8, 2.54, 19.59], [-3.59, 3.81, 19.59], [-0.0, 6.35, 19.59], [0.01, 5.02, 21.32], [1.71, 6.29, 21.44], [-1.75, 3.76, 21.49], [-1.94, 2.48, 23.3], [-3.7, 3.89, 23.14], [-0.2, 6.47, 23.41], [-0.01, 5.06, 24.95], [1.76, 6.32, 25.07], [-1.73, 3.91, 24.68], [2.15, 4.04, 48.72], [-2.38, 9.07, 48.69], [-3.22, 4.07, 49.01], [-5.08, 5.25, 46.79], [1.26, 2.78, 46.73], [-3.29, 7.78, 46.65], [-1.46, 6.54, 44.54], [-2.36, 9.08, 44.54], [0.32, 1.45, 44.59], [-5.06, 5.26, 42.42], [-2.37, 5.27, 42.42], [-3.28, 7.79, 42.42], [-1.47, 6.53, 40.27], [-2.37, 9.08, 40.27], [-3.28, 3.98, 40.27], [-5.06, 5.26, 38.12], [-2.37, 5.27, 38.12], [-3.28, 7.79, 38.12], [-1.47, 6.53, 35.97], [-2.37, 9.08, 35.97], [-3.28, 3.98, 35.97], [-5.06, 5.26, 33.82], [-2.37, 5.27, 33.82], [-3.28, 7.79, 33.82], [-1.48, 6.54, 31.66], [-2.37, 9.07, 31.66], [-3.29, 3.98, 31.69], [-5.1, 5.23, 29.53], [-2.37, 5.28, 29.55], [-3.3, 7.8, 29.52], [-1.45, 6.62, 27.43], [-2.39, 9.05, 27.36], [-3.26, 3.84, 27.53], [-1.44, 6.58, 48.72], [1.22, 6.53, 48.69], [0.37, 1.53, 49.01], [-1.49, 2.71, 46.79], [-2.34, 5.32, 46.73], [0.3, 5.24, 46.65], [2.13, 4.0, 44.54], [1.23, 6.54, 44.54], [-3.27, 3.99, 44.59], [-1.47, 2.72, 42.42], [1.23, 2.73, 42.42], [0.31, 5.25, 42.42], [2.12, 3.99, 40.27], [1.23, 6.54, 40.27], [0.31, 1.44, 40.27], [-1.47, 2.72, 38.12], [1.23, 2.73, 38.12], [0.31, 5.25, 38.12], [2.12, 3.99, 35.97], [1.23, 6.54, 35.97], [0.31, 1.44, 35.97], [-1.47, 2.72, 33.82], [1.23, 2.73, 33.82], [0.31, 5.25, 33.82], [2.11, 3.98, 31.68], [1.23, 6.54, 31.66], [0.31, 1.41, 31.71], [-1.48, 2.68, 29.57], [1.21, 2.72, 29.6], [0.31, 5.23, 29.53], [2.13, 3.98, 27.36], [1.19, 6.32, 27.3], [0.3, 1.48, 27.49]], "relaxed_positions_A": [[-3.59, 5.08, 7.25], [-1.8, 6.31, 6.99], [-5.39, 3.86, 6.99], [-1.79, 7.62, 8.64], [-3.59, 8.88, 8.83], [-3.59, 6.35, 8.83], [-3.59, 5.08, 10.69], [-1.8, 6.35, 10.62], [-5.39, 3.82, 10.62], [-1.8, 7.62, 12.41], [-3.59, 8.89, 12.41], [-3.59, 6.35, 12.41], [-3.59, 5.08, 14.21], [-1.8, 6.35, 14.21], [-5.39, 3.81, 14.21], [-1.8, 7.62, 16.0], [-3.59, 8.89, 16.0], [-3.59, 6.35, 16.0], [-3.59, 5.08, 17.8], [-1.8, 6.35, 17.8], [-5.39, 3.81, 17.8], [-1.8, 7.62, 19.59], [-3.59, 8.89, 19.59], [-3.59, 6.35, 19.59], [-3.52, 5.11, 21.38], [-1.77, 6.3, 21.33], [-1.87, 8.84, 21.4], [-1.85, 7.75, 23.18], [-3.71, 8.97, 23.2], [-3.39, 6.38, 23.25], [-3.66, 4.98, 24.88], [-1.89, 6.14, 25.58], [-1.87, 8.8, 25.02], [-3.59, 10.16, 7.25], [-5.39, 6.31, 6.99], [1.8, 3.86, 6.99], [-5.39, 7.62, 8.64], [0.0, 3.8, 8.83], [0.0, 1.27, 8.83], [3.59, 5.08, 10.69], [-5.39, 6.35, 10.62], [1.8, 3.82, 10.62], [1.8, 2.54, 12.41], [0.0, 3.81, 12.41], [0.0, 1.27, 12.41], [0.0, 0.0, 14.21], [-5.39, 6.35, 14.21], [1.8, 3.81, 14.21], [1.8, 2.54, 16.0], [0.0, 3.81, 16.0], [0.0, 1.27, 16.0], [0.0, 0.0, 17.8], [-5.39, 6.35, 17.8], [1.8, 3.81, 17.8], [1.8, 2.54, 19.59], [0.0, 3.81, 19.59], [0.0, 1.27, 19.59], [3.53, 5.08, 21.36], [-5.34, 6.29, 21.48], [1.83, 3.75, 21.3], [-5.37, 7.58, 23.25], [0.28, 3.91, 23.2], [-0.07, 1.38, 23.15], [0.02, 0.06, 24.89], [-5.34, 6.22, 24.77], [1.85, 3.76, 25.31], [0.0, 5.08, 7.25], [1.8, 6.31, 6.99], [-1.8, 3.86, 6.99], [-1.79, 2.54, 8.64], [-3.59, 3.8, 8.83], [0.0, 6.35, 8.83], [-0.0, 5.08, 10.69], [-1.8, 1.27, 10.62], [-1.8, 3.82, 10.62], [-1.8, 2.54, 12.41], [-3.59, 3.81, 12.41], [0.0, 6.35, 12.41], [0.0, 5.08, 14.21], [-1.8, 1.27, 14.21], [-1.8, 3.81, 14.21], [-1.8, 2.54, 16.0], [-3.59, 3.81, 16.0], [0.0, 6.35, 16.0], [0.0, 5.08, 17.8], [1.8, 6.35, 17.8], [-1.8, 3.81, 17.8], [-1.8, 2.54, 19.59], [-3.59, 3.81, 19.59], [0.0, 6.35, 19.59], [0.0, 5.03, 21.37], [1.72, 6.28, 21.41], [-1.76, 3.75, 21.45], [-1.88, 2.48, 23.3], [-3.67, 3.86, 23.13], [-0.18, 6.42, 23.33], [-0.03, 5.07, 24.93], [1.75, 6.29, 25.0], [-1.75, 3.88, 24.71], [2.09, 3.98, 48.74], [-2.44, 9.01, 48.72], [-3.28, 4.0, 49.04], [-5.14, 5.19, 46.81], [1.2, 2.71, 46.75], [-3.35, 7.72, 46.68], [-1.52, 6.48, 44.57], [-2.42, 9.02, 44.57], [0.26, 1.38, 44.61], [-5.12, 5.2, 42.45], [-2.43, 5.21, 42.45], [-3.34, 7.73, 42.45], [-1.53, 6.47, 40.3], [-2.43, 9.02, 40.3], [-3.34, 3.92, 40.3], [-5.12, 5.2, 38.14], [-2.43, 5.21, 38.15], [-3.34, 7.73, 38.15], [-1.53, 6.47, 35.99], [-2.43, 9.02, 35.99], [-3.34, 3.92, 35.99], [-5.12, 5.2, 33.84], [-2.43, 5.21, 33.84], [-3.34, 7.73, 33.84], [-1.53, 6.48, 31.67], [-2.43, 9.01, 31.68], [-3.34, 3.92, 31.7], [-5.16, 5.18, 29.53], [-2.41, 5.22, 29.57], [-3.37, 7.73, 29.53], [-1.53, 6.54, 27.42], [-2.48, 8.98, 27.37], [-3.33, 3.79, 27.54], [-1.5, 6.52, 48.74], [1.16, 6.47, 48.72], [0.31, 1.46, 49.04], [-1.55, 2.65, 46.81], [-2.4, 5.25, 46.75], [0.24, 5.17, 46.68], [2.07, 3.94, 44.57], [1.17, 6.48, 44.57], [-3.33, 3.92, 44.61], [-1.53, 2.66, 42.45], [1.17, 2.67, 42.45], [0.25, 5.19, 42.45], [2.06, 3.93, 40.3], [1.17, 6.48, 40.3], [0.25, 1.38, 40.3], [-1.53, 2.66, 38.14], [1.17, 2.67, 38.15], [0.25, 5.19, 38.15], [2.06, 3.93, 35.99], [1.17, 6.48, 35.99], [0.25, 1.38, 35.99], [-1.53, 2.66, 33.84], [1.17, 2.67, 33.84], [0.25, 5.19, 33.84], [2.06, 3.93, 31.7], [1.16, 6.48, 31.68], [0.24, 1.35, 31.73], [-1.53, 2.62, 29.56], [1.16, 2.66, 29.64], [0.27, 5.16, 29.52], [2.05, 3.88, 27.31], [1.17, 6.26, 27.29], [0.28, 1.48, 27.48]], "largest_force_eV_per_A": 0.043}, "notes_on_the_results": {"warnings": ["Alone, the slab of NbRuSb has states deep in its gap, as a face that isn't fully reconstructed does. Its bare levels, the dipole and the work may therefore be far from a real surface's, and so may the line-up where the crystals hardly bond."]}, "run_times": ["structure search with the learned potential PET-MAD and D3 (165 atoms): 436 s on 16 vCPUs (AMD EPYC).", "r²SCAN+rVV10 potentials and edges of a bulk crystal in our DFT code, 2 runs (3 atoms): 3 to 7 s each on 16 vCPUs (AMD EPYC, Intel Xeon).", "HSE06 band edges of a bulk crystal in our DFT code, 2 runs (3 atoms): 7 to 9 s each on 16 vCPUs (AMD EPYC, Intel Xeon).", "r²SCAN+rVV10 relaxation of a slab in our DFT code, 3 runs (66 to 165 atoms): 82 to 742 s each on 16 vCPUs (AMD EPYC, Intel Xeon).", "r²SCAN+rVV10 single point of a slab in our DFT code, 3 runs (66 to 165 atoms): 58 to 377 s each on 16 vCPUs (AMD EPYC, Intel Xeon)."]}